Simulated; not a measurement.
{"formula": "Ba7Cu3", "space_group": "P6_3mc", "property": "orbital make-up of the electronic states", "method": {"name": "r²SCAN, with Löwdin's projections of the states", "program": "our DFT code", "known_error": "In our tests on 61 crystals, our DFT code and VASP agreed within 0.05 eV on a centre and 1 point on a share nine times in ten, but another choice of orbitals often changes a share by 10 to 60% of itself, and typically moves a centre by 0.1 eV, or by 0.3 for an early metal's d and 0.7 for a metal's p."}, "notes": ["Our DFT code projects the states on free atoms' orbitals, made orthogonal by Löwdin's method, and our own script averages over energy, so counts and shares are approximate.", "A shell's centre is the mean energy of the middle 80% of its filled states, over all its element's atoms, and its marks are the means around their 10% and 90% points. Its count includes its share of the bonds, so a formally empty shell has one too.", "Energies are from the Fermi level, and states are counted down to −12 eV, or −17 for Ba 5p. A shell may have gaps between its marks, so its centre is a mean and needn't be a level. Weight in a distant band can pull a mark far out, and the centre too.", "Densities of states are of both spins, and are converged to about 5%, except beside narrow peaks and in dips. Those at the Fermi level are averaged over about 0.1 eV, so beside a steep edge they take in its tail.", "The rest of the states lies in shells that aren't named, such as most elements' outer s, or in no orbital, as between the atoms. Most metals' empty p shells aren't projected on, so their neighbours' counts and shares take in part of that weight.", "The empty d shell of Ba is projected on for the shares, and not for the counts.", "The d shell of Ba is wide enough to take in part of the neighbours' states, so its weight at the Fermi level can be too high.", "These states are calculated without spin–orbit coupling, which would split Ba 5p."], "caution": "The crystal's structure or ground state is in some doubt; see the notes after the results.", "structure": {"cell": {"a": 11.575, "c": 7.642}, "sites": [["Ba", "2b", "1/3", "2/3", 0], ["Ba", "6c", 0.1242, 0.8758, 0.2052], ["Ba", "6c", 0.4581, 0.5419, 0.5493], ["Cu", "6c", 0.189, 0.811, 0.8024]], "relaxed_in": "r²SCAN", "starting_structure": "a guess, made by putting other elements into a known structure and scaling its cell"}, "values": {"filled_shells": {"Ba 5p": {"electrons_per_atom": 6.0, "centre_eV": -14.51, "lower_mark_eV": -14.8, "upper_mark_eV": -14.3}, "Cu 3d": {"electrons_per_atom": 9.9, "centre_eV": -2.75, "lower_mark_eV": -2.8, "upper_mark_eV": -2.7}}, "states_at_the_fermi_level_per_eV_per_atom": 0.89, "mean_states_per_eV_per_atom_in_ranges_from_the_fermi_level": {"−1.5 to 0 eV": 0.73, "−0.3 to 0 eV": 0.82, "0 to 0.3 eV": 1.09, "0 to 1.5 eV": 1.38}, "shares_at_the_fermi_level_percent": {"Ba 5d": 79, "Cu 3d": 1, "the rest": 20}, "states_at_the_fermi_level_per_eV_per_atom_of_its_element": {"Ba 5d": 1.0, "Cu 3d": 0.043}}, "ground_state": {"method": "r²SCAN", "program": "our DFT code", "energy_above_hull_meV_per_atom": 75, "magnetic_order": "ferrimagnetic", "kind_of_order_is_decided_in_this_method": false}, "notes_on_the_results": {"notes": ["Within 1.5 eV of the Fermi level the density of states, per eV and atom and averaged over about 0.1 eV, is highest (1.68) at +0.55 eV. Within 1.5 eV of the Fermi level it is lowest (0.31) at the lower end of that range.", "The remaining notes are on the crystal's structure and ground state.", "The magnetic order is undecided, since a rougher run with opposed spins, which are slight within the atomic spheres, ended near or below parallel spins and wasn't followed up. DFT often gives a metal weak moments that the real one lacks, so this one's may not be real.", "In its magnetic order, a distortion strains the crystal by up to 0.4% and shifts atoms by up to 0.08 Å, which is averaged out in the structure that is given."]}, "run_times": {"this_property": ["Our DFT code, r²SCAN single point with density of states, with its SCF unconverged, 2 runs (20 atoms, 80 k-points, 441-point k-mesh for the density of states, spin-polarised): 9.1 to 10 min each on 16 vCPUs (AMD EPYC).", "Our DFT code, r²SCAN single point with density of states, 2 runs (20 atoms, 80 k-points, 441-point k-mesh for the density of states, spin-polarised): 14 to 18 min each on 32 vCPUs.", "Together these used 22 vCPU-hours.", "Of these, the runs added for the analysis of the shells (methods run: r²SCAN) used 10 vCPU-hours.", "Of these, the runs added for the analysis of the Fermi level (methods run: r²SCAN) used 12 vCPU-hours.", "A calculation may also rest on runs that weren't added for it."]}}